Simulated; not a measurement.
{"series": "Thermal ALD on IrAl(110) from IrF6", "what_changes": "the co-reactant", "about": "These values are gathered from the members' own records, and the series may have further members that aren't given here. A pair of members is compared in the methods that have both. The methods disagree on it if two put it in opposite orders, each by more than any stated margin, and it's otherwise too close to tell if one is within that margin. Signs are counted likewise. A percentage is null where the mean size is within the margin. Agreement between methods doesn't show that they're right.", "quantities": [{"quantity": "the lowest temperature at which the film grows, limited or not, in K", "methods_and_checks": ["Our own mean-field simulations of thermal ALD on one face of the film, every 25 °C from 50 to 650 °C, with rate constants from plane-wave DFT: rev-vdW-DF2's structures and vibrations, and each functional's single points. Doses are 10 Pa of the precursor for 2 s and 100 Pa of each co-reactant for 10 s. optB88-vdW is close kin to rev-vdW-DF2, and RPBE has no dispersion, which can give a molecule a false barrier to landing. The model has only the film's own surface and buries free carbon only where a quantity says so, so it can miss the decomposition that ends a real window. It assumes that by-products never return, so that an uphill cycle can run, that a dose of Si or B limits itself, and that just one layer of a compound film can react in a cycle, and mixes freely. It also assumes that H and a co-reactant's own species don't crowd the precursor's, though in DFT's layers they do. Many windows rest on that, so a note gives rev-vdW-DF2's value with shared crowding where it differs. Each cycle has its own list of steps, whose choice can change a carbon-bearing precursor's growth hundreds of times, and decide whether there is any. A full layer can jam, since a step's products need their whole size in it, which can give a false lack of growth. Growth can be very sensitive to those sizes: making one residue 7% smaller cut one cycle's a hundredfold, and giving fragments that differ only in H their own sizes, in place of one, moved some onsets by over 200 K, in several functionals alike. Growth counts as the film's where it's near its composition, the precursor doesn't go on depositing with its residues, and no one foreign solid stays favoured, with over one atom a nm² of its foreign elements on the face, through all the doses (in unlimited growth, the precursor's) of the last cycle, or of most of the last ones where they swing. One usually is after some dose, so a real film may be impure. Growth doesn't count as self-limited where a longer dose of the precursor, or of a co-reactant with Al or Zn, was found to raise the deposit steeply, to several layers. All four functionals put every checked deposition from a halide, a carbonyl or RuO4 too far uphill, by about half of its enthalpy's mean size, so a lack of growth, or etching, may be false even where they agree. This model missed our pass mark against published processes (70% of each outcome right, and temperatures within 50 K, better than guessing their median and 75% in order). So did an earlier version, whose cases guided its changes. It ran at its own doses, on flat faces, and is fitted to no case, but wasn't built blind to any. Growth counted, self-limited or not, at any temperature that the paper tried, unless one foreign solid stayed favoured. The figures are rev-vdW-DF2's. Its new cases are too few for a pass. Of 6 processes that grew the metal, it grew it in 3, but all of those are just old cases with one more dose. In 6 that grew an oxide or a nitride, it grew no metal, but nothing else either. For 7 precursors, its temperatures of decomposition were a mean 219 K from the published ones (42% of the absolute temperature; +162 K with its sign), or 120 K (23%; +40 K) if their carbon can become graphite, against 85 K for guessing their median. Many of the published ones are only upper bounds, and one is disputed. On the old cases, which are no test of the changes, it grew the metal in 19 of the 24 that did (RPBE in 4, and rev-vdW-DF2 in 2 if every adsorbate crowds every other), and wrongly in 3 of the 11 that didn't. It was off by 78 K (16%; +58 K) in 18 lowest reported temperatures of growth, against 47 K for guessing, and by 267 K (50%; +255 K) in 8 of decomposition, or 126 K (24%; +37 K) with graphite, against 86 K. Temperatures outside 50 to 650 °C count as those ends, and without graphite 9 of the 15 precursors didn't decompose below 650 °C. Most of the processes that grew the metal burn the ligands of Ru, Rh or Ir, and none confirms the model's growth from a chloride, or of a silicide or an aluminide. The model also missed our pass mark on published processes for Co, Cu, Ni, Pt, W and four nitrides, with no silicide or aluminide among them. They were listed beforehand, but the model was then changed after runs on closely related cycles, and a few weren't calculated. In rev-vdW-DF2 it grew the metal in 13 of 15 that did (7 if every adsorbate crowds every other, and 4 in RPBE), though two of those were only a Cu precursor's own decomposition. The count stayed at 13 until more of nitrogen's steps were added, which made it 14, but that came after these results had been seen, so the gain is no test. It grew the metal in just 2 of 12 more that had been set aside as poorer tests. It grew a conducting nitride in 2 of 10 that did, and only from 450 °C. Of 28 that gave an oxide, another nitride or nothing, it wrongly grew the conductor in 11 (4 with that crowding), and nothing in 14. With O₂ or O₃ as the only co-reactant, all 12 processes of Co, Cu, Ni and W really gave oxides, but it gave the metal in 7. It was off by a mean 122 K (23% of the absolute temperature; +89 K with its sign) in 11 lowest reported temperatures of growth, most of all on the nitrides, against 79 K for guessing their median. In 11 temperatures of decomposition, many only bounds and none on Cu or Ni, it was off by 264 K (51%; +264 K), or 135 K (26%; +84 K) with graphite, against 66 K. Those figures count as 650 °C the 2 that didn't grow below that, and the 7 that didn't decompose (1 with graphite)."], "members": [{"member": "Al(C2H5)3", "note": "None up to 923 K in rev-vdW-DF2, r²SCAN+rVV10, optB88-vdW and RPBE. The cycles already deposit from 673 K in rev-vdW-DF2 (solid C) and 798 K in r²SCAN+rVV10 (solid C), and only the favouring of that solid keeps this from counting. How much of it would form wasn't calculated. AlF3 leaves as fast as its vapour pressure in the model allows at 375 to 475 °C in rev-vdW-DF2; 500 to 650 °C in r²SCAN+rVV10; 400 to 450 °C in optB88-vdW; 150 °C in RPBE. That rate is an upper bound, and the pressure can be several powers of ten off, so any etching, onset or end of growth there is unsure. Growth counts as self-limited at 650 °C in r²SCAN+rVV10, but may not be saturated, since at up to 100 K less the deposit rises steeply with a longer dose. At 400 °C in optB88-vdW, where no growth is given, Ir starts to deposit within 200 more cycles, though perhaps not as the pure film. A functional was run so long at one temperature at most, so growth may start late at others too. At 375 to 400 °C in rev-vdW-DF2 the cycles don't settle, but swing, and their mean is given. Such swings need the model's uniform layer, and may not be real. In rev-vdW-DF2 at 375 °C a dose converts or removes nearly all of the main solid in the one layer within reach, so with a deeper reach it might go on. Near or below the simulated amounts of F*, DFT's layers rebuild the face or react, so their saturation is unsure, and a real face may go on reacting."}, {"member": "Al(CH3)2Cl and then H2", "note": "The cycles already deposit from 548 K in optB88-vdW (solid AlF3), and only the favouring of that solid keeps this from counting. How much of it would form wasn't calculated. At 400 °C rev-vdW-DF2 favours solid AlF3 after IrF6, by 1.64 eV an atom; and C after Al(CH3)2Cl, by 1.56 eV an atom. The model keeps such atoms on top, for another dose to remove, so a real film may be less pure, or that solid. No calculated solid limits how fast AlHCl2 can leave, so that volatility is assumed. AlF or AlF3 or IrF4 leaves as fast as its vapour pressure in the model allows at 375 to 475 °C in rev-vdW-DF2; 50 to 75 and 450 to 650 °C in r²SCAN+rVV10; 50, 300 and 425 to 550 °C in optB88-vdW; 150 to 200 °C in RPBE. That rate is an upper bound, and the pressure can be several powers of ten off, so any etching, onset or end of growth there is unsure. At 250 and 300 to 350 °C in rev-vdW-DF2; 325 to 400 and 450 °C in r²SCAN+rVV10; 250 to 400 °C in optB88-vdW the cycles don't settle, but swing, and their mean is given. Such swings need the model's uniform layer, and may not be real. In rev-vdW-DF2 at 250 and 300 to 350 °C a dose converts or removes nearly all of the main solid in the one layer within reach, so with a deeper reach it might go on. Near or below the simulated amounts of F*, DFT's layers rebuild the face or react, so their saturation is unsure, and a real face may go on reacting.", "rev-vdW-DF2": 648.0, "r²SCAN+rVV10": 723.0, "optB88-vdW": 698.0, "RPBE": 548.0}, {"member": "Al(CH3)3", "note": "None up to 923 K in rev-vdW-DF2, r²SCAN+rVV10, optB88-vdW and RPBE. The cycles already deposit from 848 K in rev-vdW-DF2 (solid C), 698 K in optB88-vdW (solid C) and 773 K in RPBE (solid C), and only the favouring of that solid keeps this from counting. How much of it would form wasn't calculated. AlF or AlF3 leaves as fast as its vapour pressure in the model allows at 375 to 500 °C in rev-vdW-DF2; 500 to 650 °C in r²SCAN+rVV10; 400 to 550 °C in optB88-vdW; 150 to 200 °C in RPBE. That rate is an upper bound, and the pressure can be several powers of ten off, so any etching, onset or end of growth there is unsure. At 375 to 400 °C in rev-vdW-DF2; 400 °C in optB88-vdW the cycles don't settle, but swing, and their mean is given. Such swings need the model's uniform layer, and may not be real. In rev-vdW-DF2 at 375 to 400 °C a dose converts or removes nearly all of the main solid in the one layer within reach, so with a deeper reach it might go on. Near or below the simulated amounts of F*, DFT's layers rebuild the face or react, so their saturation is unsure, and a real face may go on reacting."}, {"member": "Al(CH3)3 and then H2", "note": "None up to 923 K in rev-vdW-DF2 and optB88-vdW. With shared crowding, 648 K. The cycles already deposit from 673 K in optB88-vdW (solid AlF3), and only the favouring of that solid keeps this from counting. How much of it would form wasn't calculated. AlF or AlF3 or IrF4 leaves as fast as its vapour pressure in the model allows at 375 to 500 °C in rev-vdW-DF2; 50 to 75 and 475 to 650 °C in r²SCAN+rVV10; 50 and 425 to 550 °C in optB88-vdW; 150 to 200 °C in RPBE. That rate is an upper bound, and the pressure can be several powers of ten off, so any etching, onset or end of growth there is unsure. At 300 to 350 °C in rev-vdW-DF2; 350 to 400 and 450 °C in r²SCAN+rVV10; 300 to 400 °C in optB88-vdW the cycles don't settle, but swing, and their mean is given. Such swings need the model's uniform layer, and may not be real. In rev-vdW-DF2 at 350 to 400 °C a dose converts or removes nearly all of the main solid in the one layer within reach, so with a deeper reach it might go on. Near or below the simulated amounts of F*, DFT's layers rebuild the face or react, so their saturation is unsure, and a real face may go on reacting.", "r²SCAN+rVV10": 723.0, "RPBE": 748.0}, {"member": "Al(CH3CH(CH2)CH3)3", "note": "None up to 923 K in rev-vdW-DF2, r²SCAN+rVV10, optB88-vdW and RPBE. The cycles already deposit from 823 K in r²SCAN+rVV10 (solid C), and only the favouring of that solid keeps this from counting. How much of it would form wasn't calculated. AlF or AlF3 leaves as fast as its vapour pressure in the model allows at 375 to 500 °C in rev-vdW-DF2; 500 to 650 °C in r²SCAN+rVV10; 400 to 550 °C in optB88-vdW; 150 °C in RPBE. That rate is an upper bound, and the pressure can be several powers of ten off, so any etching, onset or end of growth there is unsure. At 400 °C in rev-vdW-DF2 the cycles don't settle, but swing, and their mean is given. Such swings need the model's uniform layer, and may not be real. In rev-vdW-DF2 at 400 °C a dose converts or removes nearly all of the main solid in the one layer within reach, so with a deeper reach it might go on. Near or below the simulated amounts of F*, DFT's layers rebuild the face or react, so their saturation is unsure, and a real face may go on reacting."}, {"member": "Al(N(CH3)2)3 and then H2", "note": "None up to 923 K in RPBE. With shared crowding, 648 K. At 400 °C, in most or all of the last cycles, rev-vdW-DF2 favours solid AlF3 after IrF6, by 0.14 eV an atom. The model keeps such atoms on top, for another dose to remove, so a real film may be less pure, or that solid. AlF or AlF3 or IrF4 leaves as fast as its vapour pressure in the model allows at 375 to 500 °C in rev-vdW-DF2; 50 to 75 and 500 to 650 °C in r²SCAN+rVV10; 50 and 400 to 550 °C in optB88-vdW; 150 °C in RPBE. That rate is an upper bound, and the pressure can be several powers of ten off, so any etching, onset or end of growth there is unsure. At 500 °C in r²SCAN+rVV10; 425 °C in optB88-vdW the cycles don't settle, but swing, and their mean is given. Such swings need the model's uniform layer, and may not be real. Whether the film grows up to 400 °C in rev-vdW-DF2 is reversed if a metal atom can join or leave the film with one halogen, as at a kink. In rev-vdW-DF2 at 400 °C a dose converts or removes nearly all of the main solid in the one layer within reach, so with a deeper reach it might go on. Near or below the simulated amounts of F*, DFT's layers rebuild the face or react, so their saturation is unsure, and a real face may go on reacting.", "rev-vdW-DF2": 673.0, "r²SCAN+rVV10": 773.0, "optB88-vdW": 698.0}, {"member": "AlCl3 and then H2", "note": "None up to 923 K in rev-vdW-DF2, r²SCAN+rVV10, optB88-vdW and RPBE. AlF3 or IrF4 leaves as fast as its vapour pressure in the model allows at 375 °C in rev-vdW-DF2; 50 to 75 and 500 to 525 °C in r²SCAN+rVV10; 50 and 425 °C in optB88-vdW; 150 °C in RPBE. That rate is an upper bound, and the pressure can be several powers of ten off, so any etching, onset or end of growth there is unsure. Near or below the simulated amounts of Cl* and F*, DFT's layers rebuild the face or react, so their saturation is unsure, and a real face may go on reacting."}, {"member": "AlH(CH3)2", "note": "None up to 923 K in rev-vdW-DF2, r²SCAN+rVV10, optB88-vdW and RPBE. The cycles already deposit from 748 K in RPBE (solid C), and only the favouring of that solid keeps this from counting. How much of it would form wasn't calculated. AlF or AlF3 or IrF4 leaves as fast as its vapour pressure in the model allows at 375 to 500 °C in rev-vdW-DF2; 50 to 75 and 500 to 650 °C in r²SCAN+rVV10; 50 and 400 to 550 °C in optB88-vdW; 150 to 200 °C in RPBE. That rate is an upper bound, and the pressure can be several powers of ten off, so any etching, onset or end of growth there is unsure. At 375 °C in rev-vdW-DF2 the cycles don't settle, but swing, and their mean is given. Such swings need the model's uniform layer, and may not be real. In rev-vdW-DF2 at 400 °C a dose converts or removes nearly all of the main solid in the one layer within reach, so with a deeper reach it might go on. Near or below the simulated amounts of F*, DFT's layers rebuild the face or react, so their saturation is unsure, and a real face may go on reacting."}, {"member": "AlH3(N(CH3)3)", "note": "None up to 923 K in rev-vdW-DF2, r²SCAN+rVV10, optB88-vdW and RPBE. The cycles already deposit from 473 K in r²SCAN+rVV10 (solid AlF3), and only the favouring of that solid keeps this from counting. How much of it would form wasn't calculated. No calculated solid limits how fast AlHF2 can leave, so that volatility is assumed. AlF or AlF3 leaves as fast as its vapour pressure in the model allows at 375 to 500 °C in rev-vdW-DF2; 500 to 650 °C in r²SCAN+rVV10; 400 to 550 °C in optB88-vdW; 150 to 225 °C in RPBE. That rate is an upper bound, and the pressure can be several powers of ten off, so any etching, onset or end of growth there is unsure. At 350 °C in rev-vdW-DF2, where no growth is given, Ir starts to deposit within 200 more cycles, though perhaps not as the pure film. A functional was run so long at one temperature at most, so growth may start late at others too. In rev-vdW-DF2 at 375 to 400 °C a dose converts or removes nearly all of the main solid in the one layer within reach, so with a deeper reach it might go on. Near or below the simulated amounts of F*, DFT's layers rebuild the face or react, so their saturation is unsure, and a real face may go on reacting."}, {"member": "AlI3 and then H2", "note": "At 400 °C rev-vdW-DF2 favours solid AlF3 after IrF6, by 1.64 eV an atom. The model keeps such atoms on top, for another dose to remove, so a real film may be less pure, or that solid. AlF or AlF2I or AlF3 or IrF4 leaves as fast as its vapour pressure in the model allows at 375 to 475 °C in rev-vdW-DF2; 50 to 75, 325 and 500 to 650 °C in r²SCAN+rVV10; 50, 300 and 425 to 525 °C in optB88-vdW; 150 to 200 °C in RPBE. That rate is an upper bound, and the pressure can be several powers of ten off, so any etching, onset or end of growth there is unsure. At 325 to 350 °C in rev-vdW-DF2; 450 °C in r²SCAN+rVV10; 325 to 375 °C in optB88-vdW the cycles don't settle, but swing, and their mean is given. Such swings need the model's uniform layer, and may not be real. In rev-vdW-DF2 at 275 to 350 °C a dose converts or removes nearly all of the main solid in the one layer within reach, so with a deeper reach it might go on. Near or below the simulated amounts of F*, DFT's layers rebuild the face or react, so their saturation is unsure, and a real face may go on reacting.", "rev-vdW-DF2": 648.0, "r²SCAN+rVV10": 723.0, "optB88-vdW": 698.0, "RPBE": 548.0}], "agreement": {"margin": 25.0, "all methods but RPBE": {"on_each_member's_sign": {"agree": 3, "disagree": 0}, "on_each_pair's_order": {"agree": 0, "disagree": 0, "too_close_to_tell": 3}}, "all methods": {"on_each_member's_sign": {"agree": 4, "disagree": 0}, "on_each_pair's_order": {"agree": 0, "disagree": 0, "too_close_to_tell": 5}}, "rev-vdW-DF2 against r²SCAN+rVV10": {"on_each_member's_sign": {"agree": 3, "disagree": 0}, "on_each_pair's_order": {"agree": 0, "disagree": 0, "too_close_to_tell": 3}, "mean_difference": -83.3, "mean_absolute_difference_as_percent_of_the_mean_size": 11.3, "mean_absolute_difference_in_changes_between_members_as_percent_of_their_mean_size": 50.0}, "optB88-vdW against r²SCAN+rVV10": {"on_each_member's_sign": {"agree": 3, "disagree": 0}, "on_each_pair's_order": {"agree": 0, "disagree": 0, "too_close_to_tell": 3}, "mean_difference": -41.7, "mean_absolute_difference_as_percent_of_the_mean_size": 5.6, "mean_absolute_difference_in_changes_between_members_as_percent_of_their_mean_size": 100.0}, "RPBE against r²SCAN+rVV10": {"on_each_member's_sign": {"agree": 3, "disagree": 0}, "on_each_pair's_order": {"agree": 0, "disagree": 0, "too_close_to_tell": 3}, "mean_difference": -108.0, "mean_absolute_difference_as_percent_of_the_mean_size": 17.3, "mean_absolute_difference_in_changes_between_members_as_percent_of_their_mean_size": null}}}, {"quantity": "the width of the film's window of self-limited growth up to 400 °C, in K (25 for each temperature in it)", "methods_and_checks": ["Our own mean-field simulations of thermal ALD on one face of the film, every 25 °C from 50 to 650 °C, with rate constants from plane-wave DFT: rev-vdW-DF2's structures and vibrations, and each functional's single points. Doses are 10 Pa of the precursor for 2 s and 100 Pa of each co-reactant for 10 s. optB88-vdW is close kin to rev-vdW-DF2, and RPBE has no dispersion, which can give a molecule a false barrier to landing. The model has only the film's own surface and buries free carbon only where a quantity says so, so it can miss the decomposition that ends a real window. It assumes that by-products never return, so that an uphill cycle can run, that a dose of Si or B limits itself, and that just one layer of a compound film can react in a cycle, and mixes freely. It also assumes that H and a co-reactant's own species don't crowd the precursor's, though in DFT's layers they do. Many windows rest on that, so a note gives rev-vdW-DF2's value with shared crowding where it differs. Each cycle has its own list of steps, whose choice can change a carbon-bearing precursor's growth hundreds of times, and decide whether there is any. A full layer can jam, since a step's products need their whole size in it, which can give a false lack of growth. Growth can be very sensitive to those sizes: making one residue 7% smaller cut one cycle's a hundredfold, and giving fragments that differ only in H their own sizes, in place of one, moved some onsets by over 200 K, in several functionals alike. Growth counts as the film's where it's near its composition, the precursor doesn't go on depositing with its residues, and no one foreign solid stays favoured, with over one atom a nm² of its foreign elements on the face, through all the doses (in unlimited growth, the precursor's) of the last cycle, or of most of the last ones where they swing. One usually is after some dose, so a real film may be impure. Growth doesn't count as self-limited where a longer dose of the precursor, or of a co-reactant with Al or Zn, was found to raise the deposit steeply, to several layers. All four functionals put every checked deposition from a halide, a carbonyl or RuO4 too far uphill, by about half of its enthalpy's mean size, so a lack of growth, or etching, may be false even where they agree. This model missed our pass mark against published processes (70% of each outcome right, and temperatures within 50 K, better than guessing their median and 75% in order). So did an earlier version, whose cases guided its changes. It ran at its own doses, on flat faces, and is fitted to no case, but wasn't built blind to any. Growth counted, self-limited or not, at any temperature that the paper tried, unless one foreign solid stayed favoured. The figures are rev-vdW-DF2's. Its new cases are too few for a pass. Of 6 processes that grew the metal, it grew it in 3, but all of those are just old cases with one more dose. In 6 that grew an oxide or a nitride, it grew no metal, but nothing else either. For 7 precursors, its temperatures of decomposition were a mean 219 K from the published ones (42% of the absolute temperature; +162 K with its sign), or 120 K (23%; +40 K) if their carbon can become graphite, against 85 K for guessing their median. Many of the published ones are only upper bounds, and one is disputed. On the old cases, which are no test of the changes, it grew the metal in 19 of the 24 that did (RPBE in 4, and rev-vdW-DF2 in 2 if every adsorbate crowds every other), and wrongly in 3 of the 11 that didn't. It was off by 78 K (16%; +58 K) in 18 lowest reported temperatures of growth, against 47 K for guessing, and by 267 K (50%; +255 K) in 8 of decomposition, or 126 K (24%; +37 K) with graphite, against 86 K. Temperatures outside 50 to 650 °C count as those ends, and without graphite 9 of the 15 precursors didn't decompose below 650 °C. Most of the processes that grew the metal burn the ligands of Ru, Rh or Ir, and none confirms the model's growth from a chloride, or of a silicide or an aluminide. The model also missed our pass mark on published processes for Co, Cu, Ni, Pt, W and four nitrides, with no silicide or aluminide among them. They were listed beforehand, but the model was then changed after runs on closely related cycles, and a few weren't calculated. In rev-vdW-DF2 it grew the metal in 13 of 15 that did (7 if every adsorbate crowds every other, and 4 in RPBE), though two of those were only a Cu precursor's own decomposition. The count stayed at 13 until more of nitrogen's steps were added, which made it 14, but that came after these results had been seen, so the gain is no test. It grew the metal in just 2 of 12 more that had been set aside as poorer tests. It grew a conducting nitride in 2 of 10 that did, and only from 450 °C. Of 28 that gave an oxide, another nitride or nothing, it wrongly grew the conductor in 11 (4 with that crowding), and nothing in 14. With O₂ or O₃ as the only co-reactant, all 12 processes of Co, Cu, Ni and W really gave oxides, but it gave the metal in 7. It was off by a mean 122 K (23% of the absolute temperature; +89 K with its sign) in 11 lowest reported temperatures of growth, most of all on the nitrides, against 79 K for guessing their median. In 11 temperatures of decomposition, many only bounds and none on Cu or Ni, it was off by 264 K (51%; +264 K), or 135 K (26%; +84 K) with graphite, against 66 K. Those figures count as 650 °C the 2 that didn't grow below that, and the 7 that didn't decompose (1 with graphite)."], "members": [{"member": "Al(C2H5)3", "note": "AlF3 leaves as fast as its vapour pressure in the model allows at 375 to 475 °C in rev-vdW-DF2; 500 to 650 °C in r²SCAN+rVV10; 400 to 450 °C in optB88-vdW; 150 °C in RPBE. That rate is an upper bound, and the pressure can be several powers of ten off, so any etching, onset or end of growth there is unsure. Growth counts as self-limited at 650 °C in r²SCAN+rVV10, but may not be saturated, since at up to 100 K less the deposit rises steeply with a longer dose. At 400 °C in optB88-vdW, where no growth is given, Ir starts to deposit within 200 more cycles, though perhaps not as the pure film. A functional was run so long at one temperature at most, so growth may start late at others too. At 375 to 400 °C in rev-vdW-DF2 the cycles don't settle, but swing, and their mean is given. Such swings need the model's uniform layer, and may not be real. In rev-vdW-DF2 at 375 °C a dose converts or removes nearly all of the main solid in the one layer within reach, so with a deeper reach it might go on. Near or below the simulated amounts of F*, DFT's layers rebuild the face or react, so their saturation is unsure, and a real face may go on reacting.", "rev-vdW-DF2": 0.0, "r²SCAN+rVV10": 0.0, "optB88-vdW": 0.0, "RPBE": 0.0}, {"member": "Al(CH3)2Cl and then H2", "note": "At 400 °C rev-vdW-DF2 favours solid AlF3 after IrF6, by 1.64 eV an atom; and C after Al(CH3)2Cl, by 1.56 eV an atom. The model keeps such atoms on top, for another dose to remove, so a real film may be less pure, or that solid. No calculated solid limits how fast AlHCl2 can leave, so that volatility is assumed. AlF or AlF3 or IrF4 leaves as fast as its vapour pressure in the model allows at 375 to 475 °C in rev-vdW-DF2; 50 to 75 and 450 to 650 °C in r²SCAN+rVV10; 50, 300 and 425 to 550 °C in optB88-vdW; 150 to 200 °C in RPBE. That rate is an upper bound, and the pressure can be several powers of ten off, so any etching, onset or end of growth there is unsure. At 250 and 300 to 350 °C in rev-vdW-DF2; 325 to 400 and 450 °C in r²SCAN+rVV10; 250 to 400 °C in optB88-vdW the cycles don't settle, but swing, and their mean is given. Such swings need the model's uniform layer, and may not be real. In rev-vdW-DF2 at 250 and 300 to 350 °C a dose converts or removes nearly all of the main solid in the one layer within reach, so with a deeper reach it might go on. Near or below the simulated amounts of F*, DFT's layers rebuild the face or react, so their saturation is unsure, and a real face may go on reacting.", "rev-vdW-DF2": 50.0, "r²SCAN+rVV10": 0.0, "optB88-vdW": 0.0, "RPBE": 150.0}, {"member": "Al(CH3)3", "note": "AlF or AlF3 leaves as fast as its vapour pressure in the model allows at 375 to 500 °C in rev-vdW-DF2; 500 to 650 °C in r²SCAN+rVV10; 400 to 550 °C in optB88-vdW; 150 to 200 °C in RPBE. That rate is an upper bound, and the pressure can be several powers of ten off, so any etching, onset or end of growth there is unsure. At 375 to 400 °C in rev-vdW-DF2; 400 °C in optB88-vdW the cycles don't settle, but swing, and their mean is given. Such swings need the model's uniform layer, and may not be real. In rev-vdW-DF2 at 375 to 400 °C a dose converts or removes nearly all of the main solid in the one layer within reach, so with a deeper reach it might go on. Near or below the simulated amounts of F*, DFT's layers rebuild the face or react, so their saturation is unsure, and a real face may go on reacting.", "rev-vdW-DF2": 0.0, "r²SCAN+rVV10": 0.0, "optB88-vdW": 0.0, "RPBE": 0.0}, {"member": "Al(CH3)3 and then H2", "note": "With shared crowding, 25 K. AlF or AlF3 or IrF4 leaves as fast as its vapour pressure in the model allows at 375 to 500 °C in rev-vdW-DF2; 50 to 75 and 475 to 650 °C in r²SCAN+rVV10; 50 and 425 to 550 °C in optB88-vdW; 150 to 200 °C in RPBE. That rate is an upper bound, and the pressure can be several powers of ten off, so any etching, onset or end of growth there is unsure. At 300 to 350 °C in rev-vdW-DF2; 350 to 400 and 450 °C in r²SCAN+rVV10; 300 to 400 °C in optB88-vdW the cycles don't settle, but swing, and their mean is given. Such swings need the model's uniform layer, and may not be real. In rev-vdW-DF2 at 350 to 400 °C a dose converts or removes nearly all of the main solid in the one layer within reach, so with a deeper reach it might go on. Near or below the simulated amounts of F*, DFT's layers rebuild the face or react, so their saturation is unsure, and a real face may go on reacting.", "rev-vdW-DF2": 0.0, "r²SCAN+rVV10": 0.0, "optB88-vdW": 0.0, "RPBE": 0.0}, {"member": "Al(CH3CH(CH2)CH3)3", "note": "AlF or AlF3 leaves as fast as its vapour pressure in the model allows at 375 to 500 °C in rev-vdW-DF2; 500 to 650 °C in r²SCAN+rVV10; 400 to 550 °C in optB88-vdW; 150 °C in RPBE. That rate is an upper bound, and the pressure can be several powers of ten off, so any etching, onset or end of growth there is unsure. At 400 °C in rev-vdW-DF2 the cycles don't settle, but swing, and their mean is given. Such swings need the model's uniform layer, and may not be real. In rev-vdW-DF2 at 400 °C a dose converts or removes nearly all of the main solid in the one layer within reach, so with a deeper reach it might go on. Near or below the simulated amounts of F*, DFT's layers rebuild the face or react, so their saturation is unsure, and a real face may go on reacting.", "rev-vdW-DF2": 0.0, "r²SCAN+rVV10": 0.0, "optB88-vdW": 0.0, "RPBE": 0.0}, {"member": "Al(N(CH3)2)3 and then H2", "note": "With shared crowding, 50 K. At 400 °C, in most or all of the last cycles, rev-vdW-DF2 favours solid AlF3 after IrF6, by 0.14 eV an atom. The model keeps such atoms on top, for another dose to remove, so a real film may be less pure, or that solid. AlF or AlF3 or IrF4 leaves as fast as its vapour pressure in the model allows at 375 to 500 °C in rev-vdW-DF2; 50 to 75 and 500 to 650 °C in r²SCAN+rVV10; 50 and 400 to 550 °C in optB88-vdW; 150 °C in RPBE. That rate is an upper bound, and the pressure can be several powers of ten off, so any etching, onset or end of growth there is unsure. At 500 °C in r²SCAN+rVV10; 425 °C in optB88-vdW the cycles don't settle, but swing, and their mean is given. Such swings need the model's uniform layer, and may not be real. Whether the film grows up to 400 °C in rev-vdW-DF2 is reversed if a metal atom can join or leave the film with one halogen, as at a kink. In rev-vdW-DF2 at 400 °C a dose converts or removes nearly all of the main solid in the one layer within reach, so with a deeper reach it might go on. Near or below the simulated amounts of F*, DFT's layers rebuild the face or react, so their saturation is unsure, and a real face may go on reacting.", "rev-vdW-DF2": 25.0, "r²SCAN+rVV10": 0.0, "optB88-vdW": 0.0, "RPBE": 0.0}, {"member": "AlCl3 and then H2", "note": "AlF3 or IrF4 leaves as fast as its vapour pressure in the model allows at 375 °C in rev-vdW-DF2; 50 to 75 and 500 to 525 °C in r²SCAN+rVV10; 50 and 425 °C in optB88-vdW; 150 °C in RPBE. That rate is an upper bound, and the pressure can be several powers of ten off, so any etching, onset or end of growth there is unsure. Near or below the simulated amounts of Cl* and F*, DFT's layers rebuild the face or react, so their saturation is unsure, and a real face may go on reacting.", "rev-vdW-DF2": 0.0, "r²SCAN+rVV10": 0.0, "optB88-vdW": 0.0, "RPBE": 0.0}, {"member": "AlH(CH3)2", "note": "AlF or AlF3 or IrF4 leaves as fast as its vapour pressure in the model allows at 375 to 500 °C in rev-vdW-DF2; 50 to 75 and 500 to 650 °C in r²SCAN+rVV10; 50 and 400 to 550 °C in optB88-vdW; 150 to 200 °C in RPBE. That rate is an upper bound, and the pressure can be several powers of ten off, so any etching, onset or end of growth there is unsure. At 375 °C in rev-vdW-DF2 the cycles don't settle, but swing, and their mean is given. Such swings need the model's uniform layer, and may not be real. In rev-vdW-DF2 at 400 °C a dose converts or removes nearly all of the main solid in the one layer within reach, so with a deeper reach it might go on. Near or below the simulated amounts of F*, DFT's layers rebuild the face or react, so their saturation is unsure, and a real face may go on reacting.", "rev-vdW-DF2": 0.0, "r²SCAN+rVV10": 0.0, "optB88-vdW": 0.0, "RPBE": 0.0}, {"member": "AlH3(N(CH3)3)", "note": "No calculated solid limits how fast AlHF2 can leave, so that volatility is assumed. AlF or AlF3 leaves as fast as its vapour pressure in the model allows at 375 to 500 °C in rev-vdW-DF2; 500 to 650 °C in r²SCAN+rVV10; 400 to 550 °C in optB88-vdW; 150 to 225 °C in RPBE. That rate is an upper bound, and the pressure can be several powers of ten off, so any etching, onset or end of growth there is unsure. At 350 °C in rev-vdW-DF2, where no growth is given, Ir starts to deposit within 200 more cycles, though perhaps not as the pure film. A functional was run so long at one temperature at most, so growth may start late at others too. In rev-vdW-DF2 at 375 to 400 °C a dose converts or removes nearly all of the main solid in the one layer within reach, so with a deeper reach it might go on. Near or below the simulated amounts of F*, DFT's layers rebuild the face or react, so their saturation is unsure, and a real face may go on reacting.", "rev-vdW-DF2": 0.0, "r²SCAN+rVV10": 0.0, "optB88-vdW": 0.0, "RPBE": 0.0}, {"member": "AlI3 and then H2", "note": "At 400 °C rev-vdW-DF2 favours solid AlF3 after IrF6, by 1.64 eV an atom. The model keeps such atoms on top, for another dose to remove, so a real film may be less pure, or that solid. AlF or AlF2I or AlF3 or IrF4 leaves as fast as its vapour pressure in the model allows at 375 to 475 °C in rev-vdW-DF2; 50 to 75, 325 and 500 to 650 °C in r²SCAN+rVV10; 50, 300 and 425 to 525 °C in optB88-vdW; 150 to 200 °C in RPBE. That rate is an upper bound, and the pressure can be several powers of ten off, so any etching, onset or end of growth there is unsure. At 325 to 350 °C in rev-vdW-DF2; 450 °C in r²SCAN+rVV10; 325 to 375 °C in optB88-vdW the cycles don't settle, but swing, and their mean is given. Such swings need the model's uniform layer, and may not be real. In rev-vdW-DF2 at 275 to 350 °C a dose converts or removes nearly all of the main solid in the one layer within reach, so with a deeper reach it might go on. Near or below the simulated amounts of F*, DFT's layers rebuild the face or react, so their saturation is unsure, and a real face may go on reacting.", "rev-vdW-DF2": 50.0, "r²SCAN+rVV10": 0.0, "optB88-vdW": 0.0, "RPBE": 150.0}], "agreement": {"margin": 25.0, "all methods but RPBE": {"on_each_member's_sign": {"agree": 0, "disagree": 0, "too_close_to_tell": 10}, "on_each_pair's_order": {"agree": 0, "disagree": 0, "too_close_to_tell": 45}}, "all methods": {"on_each_member's_sign": {"agree": 0, "disagree": 0, "too_close_to_tell": 10}, "on_each_pair's_order": {"agree": 0, "disagree": 0, "too_close_to_tell": 45}}, "r²SCAN+rVV10 against rev-vdW-DF2": {"on_each_member's_sign": {"agree": 0, "disagree": 0, "too_close_to_tell": 10}, "on_each_pair's_order": {"agree": 0, "disagree": 0, "too_close_to_tell": 45}, "mean_difference": -12.5, "mean_absolute_difference_as_percent_of_the_mean_size": null, "mean_absolute_difference_in_changes_between_members_as_percent_of_their_mean_size": null}, "optB88-vdW against rev-vdW-DF2": {"on_each_member's_sign": {"agree": 0, "disagree": 0, "too_close_to_tell": 10}, "on_each_pair's_order": {"agree": 0, "disagree": 0, "too_close_to_tell": 45}, "mean_difference": -12.5, "mean_absolute_difference_as_percent_of_the_mean_size": null, "mean_absolute_difference_in_changes_between_members_as_percent_of_their_mean_size": null}, "RPBE against rev-vdW-DF2": {"on_each_member's_sign": {"agree": 2, "disagree": 0, "too_close_to_tell": 8}, "on_each_pair's_order": {"agree": 14, "disagree": 0, "too_close_to_tell": 31}, "mean_difference": 17.5, "mean_absolute_difference_as_percent_of_the_mean_size": null, "mean_absolute_difference_in_changes_between_members_as_percent_of_their_mean_size": null}}}]}